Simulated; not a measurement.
{"reaction": "WO2Cl2 + SiH4 → WH(O)(SiH3O)Cl2", "what": "Addition in the gas: the Si–H bond of SiH4 adds across W=O, with H going to W.", "about": "One reaction of two uncharged molecules in the gas. The first is a precursor for atomic layer or chemical vapour deposition, a fragment of one or the product of its earlier exchanges, and the other a co-reactant, etchant, by-product or radical that it may meet. Such reactions run where doses overlap, and are only analogues of those on a surface. The reaction was listed by rule, so the same pair may react faster in another way, and its molecules may never have been made. Each is taken as a monomer, though some, such as BH3 and many of Al's, dimerise. Formulas show which atoms are joined, and no multiple bonds.", "method": {"program": "PySCF 2.15.1, in Gaussian basis sets with density fitting. Elements beyond Kr have scalar-relativistic core potentials, and lighter ones no relativity.", "search": "The learned potential OrbMol-v2 searched each molecule's shapes, conformers and spins. It sought the path from random guesses with the bonds half made, and by drawing the free molecules together, and followed each saddle down on both sides. Isomers of one complex are taken to interconvert freely.", "structures": "The lowest few forms of each molecule and the lowest path's saddles were relaxed in ωB97X-D3(BJ), in def2-TZVP with def2-SVP on C and H. So were that path's intermediates, and the reactants' complex and the deepest one where the potential binds them by over 34 kJ/mol, in one whole spin. That functional also gave the harmonic vibrations (by finite differences), the dipoles, the Mayer bond orders and the Hirshfeld charges, whose free atoms are spherical, spin-restricted Hartree–Fock ones.", "energies": "Single points on those structures in def2-TZVPD, with no counterpoise correction. ωB97M-V is the main method, and each molecule has the spin that is lowest in it. Open shells are unrestricted, and so is a singlet saddle, pair's complex or molecule with a partly filled d shell, where ωB97X-D3(BJ) finds that lower. Those states were tested for stability only in that functional, from which the others start. The d⁰ molecules of Cr, Ru and Os were tested too, unless a doubt says otherwise, but are taken as open shells only where all four functionals prefer that by 8 kJ/mol or more, since exact exchange favours it. Other singlet molecules are restricted and untested. r²SCAN has no exact exchange, and usually puts barriers too low. Spin–orbit coupling is left out, but for the levels of free O, OH and halogen atoms, which are from separate first-order PBE0 runs in our DFT code.", "CCSD(T)": "On restricted Hartree–Fock orbitals with a frozen core, in def2-TZVPP, plus MP2's change on going to def2-QZVPP. It isn't extrapolated to a complete basis. Transition metals' outer s and p shells, and the d shells of Ga to Br and In to I, are correlated in these valence bases with no counterpoise correction, which overbinds their saddles and complexes (by up to 26 kJ/mol, or 39%, in a few tests in MP2).", "thermal_terms": "Ideal gases at 1 bar, of rigid rotors with unscaled harmonic vibrations, each in one conformer. The entropy of modes under about 100 cm⁻¹ is damped by Grimme's formula. All the methods share these terms.", "rates": "Transition-state theory from the free reactants over each saddle, with Eckart's tunnelling. That is in series with their meeting, as hard spheres 5 Å across, and with the products' parting, by detailed balance with such a meeting (or for a single product, with its falling apart at kT/h). They're forward rates, in the limit of high pressure, with any complex in a steady state. An error of 10 kJ/mol changes one eightfold at 300 °C. The shared entropies' error can be tenfold too, and isn't in the spread."}, "known_errors": ["Against measurements on small molecules, ωB97M-V missed three of our five marks. Its reaction enthalpies are off by 7 kJ/mol on average (8%) in 27 cases with no transition metal, which passed, and by 20 (24%) in 14 with one, which missed. Its 16 rates of abstraction are off threefold on average, which passed. Its 12 other rates are off twentyfold, and their changes between like cases by 106%, which missed. The worst are its only two of transition metals: Ti(NMe2)4 with NH3 is ten million times too slow, for no known reason, and Fe(CO)4 with H2, which changes spin, 20,000 times too fast. Its 20 activation energies are off by 7 kJ/mol (42%), which missed. In that order CCSD(T), which lacks that Ti case, is off by 6%, 16%, elevenfold, eightfold and 21%. Four more cases have no calculated rate. Nearly all the rates are of silanes and germanes, and none is of Mo, W, Ru, Rh or Ir, nor of an exchange between centres, a silylation, an addition to an oxo or a transfer of O.", "In 47 random cases with a rate, most of them small, a separate search from other random starts gave one over ten times higher in 1 (2%), by 300,000 times, and over ten times lower in 2.", "DFT refines only the potential's lowest saddle for a stage, unless that fails. "], "molecules": {"WO2Cl2": {"spin": "singlet", "charges_e": ["W +0.78"], "dipole_D": 1.84, "symmetry_number": 2}, "SiH4": {"spin": "singlet", "reacting_bonds": ["Si–H 1.48 Å, order 0.96"], "charges_e": ["Si +0.29"], "dipole_D": 0.0, "symmetry_number": 12}, "WH(O)(SiH3O)Cl2": {"spin": "singlet", "reacting_bonds": ["W–H 1.70 Å, order 0.94", "Si–O 1.67 Å, order 0.98"], "charges_e": ["W +0.71", "Si +0.40"], "dipole_D": 2.64, "symmetry_number": 1}}, "the_parted_bond_in_the_product": "Si–H 4.31 Å, order 0.00", "reaction_enthalpy_at_298_K_kJ_mol": {"ωB97M-V": -58.2, "PW6B95-D3(BJ)": -52.7, "PBE0-D3(BJ)": -53.6, "r²SCAN-D4": -47.7, "CCSD(T)": -44.1, "range": "14.1 kJ/mol, 28% of their mean size", "signs": "agree"}, "of_which_zero_point_kJ_mol": 9.2, "reaction_entropy_at_298_K_J_mol_K": -126.2, "ωB97M-V_reaction_free_energy_at_1_bar_kJ_mol": {"100 °C": -10.3, "200 °C": 3.4, "300 °C": 17.0, "400 °C": 30.6}, "paths": [{"whole_spin": "singlet", "tries": 192, "path": "The lowest found. A lower one may exist.", "stages": [{"saddle_between": "the reactants' complex and the product, by descents in DFT", "imaginary_mode_cm-1": "292i", "enthalpy_over_the_free_reactants_at_298_K_kJ_mol": {"ωB97M-V": 64.5, "PW6B95-D3(BJ)": 56.9, "PBE0-D3(BJ)": 54.4, "r²SCAN-D4": 58.3, "CCSD(T)": 68.1, "range": "13.7 kJ/mol, 23% of their mean size", "signs": "agree"}, "of_which_zero_point_kJ_mol": 7.9, "entropy_at_298_K_J_mol_K": -143.5, "parting": ["Si–H 1.71 Å, order 0.44"], "forming": ["W–H 1.83 Å, order 0.48", "Si–O 1.94 Å, order 0.55"], "other_bonds_between_the_two": ["W–Si 2.84 Å, order 0.25"], "charge_on_the_first_reactants_atoms_e": -0.08, "structure_Å": "W 0.00 0.00 0.00; Cl -1.64 1.56 -0.27; Cl -1.43 -1.70 -0.60; O 1.37 0.69 -0.89; O 0.39 -0.01 1.63; Si 2.53 -0.87 -0.94; H 2.94 -2.25 -0.54; H 2.44 -0.91 -2.42; H 3.57 -0.03 -0.30; H 1.07 -1.45 -0.29"}]}], "rates": {"°C": [100, 200, 300, 400], "log10_rate_constant_cm3_per_molecule_and_s": {"ωB97M-V": [-23.0, -20.9, -19.6, -18.6], "PW6B95-D3(BJ)": [-21.9, -20.1, -18.9, -18.0], "PBE0-D3(BJ)": [-21.6, -19.8, -18.7, -17.8], "r²SCAN-D4": [-22.1, -20.2, -19.0, -18.1], "CCSD(T)": [-23.5, -21.3, -19.9, -18.9], "range": [1.9, 1.5, 1.2, 1.1]}, "ωB97M-V_log10_chance_per_collision": [-13.6, -11.6, -10.3, -9.3], "ωB97M-V_limited_at_300_°C_by": "a saddle", "ωB97M-V_tunnelling_factor_at_the_highest_saddle": [1.1, 1.0, 1.0, 1.0]}, "doubts": ["A single product has to lose its energy in collisions, so at a reactor's low pressure the rate can be far lower, or the product may fall apart in another way."], "run_times": ["search over shapes, conformers and spins, with the learned potential OrbMol-v2, 3 runs (5 to 10 atoms): 13 to 23 s each on 4 vCPUs (Intel Xeon).", "ωB97X-D3(BJ) relaxations and vibrations, and single points in four functionals, in PySCF, 2 runs (5 to 10 atoms): 180 to 1,221 s each on 8 vCPUs (AMD EPYC).", "ωB97X-D3(BJ) relaxations and vibrations, and single points in four functionals, in PySCF (5 atoms): 24 s on 4 vCPUs (AMD EPYC).", "search for a reaction's path, with the learned potential OrbMol-v2, 2 runs (10 atoms): 205 to 206 s each on 16 vCPUs (AMD EPYC, Intel Xeon).", "ωB97X-D3(BJ) saddle search and vibrations, and single points in four functionals, in PySCF (10 atoms): 1,765 s on 8 vCPUs (AMD EPYC).", "CCSD(T) in a triple-zeta basis, and MP2 in that and a quadruple-zeta one, in PySCF, 2 runs (10 atoms): 762 to 1,184 s each on 16 vCPUs (AMD EPYC).", "CCSD(T) in a triple-zeta basis, and MP2 in that and a quadruple-zeta one, in PySCF (5 atoms): 248 s on 8 vCPUs (AMD EPYC).", "CCSD(T) in a triple-zeta basis, and MP2 in that and a quadruple-zeta one, in PySCF (5 atoms): 38 s on 4 vCPUs (AMD EPYC)."]}